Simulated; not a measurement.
{"formula": "InMo4Se8", "space_group": "F-43m", "property": "orbital make-up of the electronic states", "method": {"name": "r²SCAN, with Löwdin's projections of the states", "program": "our DFT code", "known_error": "In our tests on 61 crystals, our DFT code and VASP agreed within 0.05 eV on a centre and 1 point on a share nine times in ten, but another choice of orbitals often changes a share by 10 to 60% of itself, and typically moves a centre by 0.1 eV, or by 0.3 for an early metal's d and 0.7 for a metal's p."}, "notes": ["Our DFT code projects the states on free atoms' orbitals, made orthogonal by Löwdin's method, and our own script averages over energy, so counts and shares are approximate.", "A shell's centre is the mean energy of the middle 80% of its filled states, over all its element's atoms, and its marks are the means around their 10% and 90% points. Its count includes its share of the bonds, so a formally empty shell has one too.", "Energies are from the valence-band top, and states are counted down to −17 eV. A shell may have gaps between its marks, so its centre is a mean and needn't be a level. Weight in a distant band can pull a mark far out, and the centre too.", "The shares of the highest filled and the lowest empty state are means over any states that are degenerate with them. Those within 0.3 eV can differ, since a flatter band nearby can outweigh that state.", "The rest of the states lies in shells that aren't named, such as most elements' outer s, or in no orbital, as between the atoms. Most metals' empty p shells aren't projected on, so their neighbours' counts and shares take in part of that weight.", "These states are calculated without spin–orbit coupling, which would split In 5p and Se 4p.", "The remaining notes are on the crystal's structure and ground state.", "r²SCAN can choose the wrong magnetic order, or give one to a crystal that really has none."], "caution": "The crystal's structure or ground state is in some doubt; see the notes after the results.", "values": {"filled_shells": {"In 5s": {"electrons_per_atom": 1.0, "centre_eV": -6.69, "lower_mark_eV": -13.6, "upper_mark_eV": -2.9}, "In 5p": {"electrons_per_atom": 1.6, "centre_eV": null, "lower_mark_eV": null, "upper_mark_eV": -1.2}, "Mo 4d": {"electrons_per_atom": 5.2, "centre_eV": -2.41, "lower_mark_eV": -6.4, "upper_mark_eV": -0.2}, "Se 4p": {"electrons_per_atom": 4.3, "centre_eV": -3.31, "lower_mark_eV": -5.4, "upper_mark_eV": -1.3}}, "shares_within_0.3_eV_of_the_valence_band_top_percent": {"Mo 4d": 80, "Se 4p": 15, "In 5p": 1, "the rest": 4}, "shares_within_0.3_eV_of_the_conduction_band_bottom_percent": {"Mo 4d": 83, "Se 4p": 12, "In 5p": 1, "the rest": 4}, "shares_of_the_highest_filled_state_percent": {"Mo 4d": 80, "Se 4p": 17, "the rest": 2}, "shares_of_the_lowest_empty_state_percent": {"Mo 4d": 82, "Se 4p": 12, "In 5p": 1, "the rest": 5}, "other_spins_edge_below_the_valence_band_top_eV": 0.09, "other_spins_edge_above_the_conduction_band_bottom_eV": 0.62, "top_and_bottom_have_opposite_spins": false}, "structure": {"cell": {"a": 10.394}, "sites": [["In", "4a", 0, 0, 0], ["Mo", "16e", 0.4011, 0.4011, 0.4011], ["Se", "16e", 0.1411, 0.1411, 0.1411], ["Se", "16e", 0.6335, 0.6335, 0.6335]], "relaxed_in": "r²SCAN", "starting_structure": "a guess, made by putting other elements into another crystal's structure, and relaxing or resizing it with learned potentials"}, "ground_state": {"method": "r²SCAN", "program": "our DFT code", "energy_above_hull_meV_per_atom": 36, "magnetic_order": "ferromagnetic", "kind_of_order_is_decided_in_this_method": false}, "notes_on_the_results": {"notes": ["Part of In 5p lies far down, among the s bands, which pull its lower mark down to −13.5 eV, and can pull its centre too, which comes out at −6.04 eV, so neither is given as a value.", "The remaining notes are on the crystal's structure and ground state.", "The magnetic order is undecided, since the lowest states are too close to rank with confidence.", "A distortion to a lower symmetry strains the crystal by up to 1.0% and shifts atoms by up to 0.05 Å, which is averaged out in the structure that is given.", "In r²SCAN, a gap as narrow as this crystal's is often half the real one, or less."]}, "run_times": {"this_property": ["Our DFT code, r²SCAN single point with density of states (13 atoms, 5×5×5 k-mesh, 10×10×10 k-mesh for the density of states, spin-polarised): 3.5 min on 16 vCPUs (Intel Xeon)."]}}